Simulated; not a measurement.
{"formula": "La3As5O12", "space_group": "I-43m", "property": "phonon spectrum", "method": {"name": "harmonic phonons by finite displacements in r²SCAN", "program": "Our DFT code for the forces and phonopy 4.13 for the interpolation, with our own scripts for the force constants and sums", "known_error": "In our tests of r²SCAN, 11 of 136 crystals with a measured structure had an imaginary mode, and in 7 crystals whose lowest mode was at 20i to 73i cm⁻¹, VASP's lay within 9 cm⁻¹ of it."}, "notes": ["The force constants are from frozen waves at 3 distinct wavevectors, on a superlattice that is at least 18 Å across.", "The LO–TO splitting is from Born charges and ε∞ found by perturbation theory in our DFT code with r²SCAN.", "The zone's boundary is listed only where a wave doubles the cell.", "The dispersion's lines are in the reciprocal axes of the conventional cell, and run from Γ up to the wave that doubles the primitive cell. A point with * is interpolated, which is least sure for the lowest branches, and can make a real mode imaginary. At ζ = 0 the longitudinal modes have their shift for that direction. A mode with * that lies below the lowest calculated one may be the interpolation's own error. Only the lowest and the highest modes are listed, and … stands for the rest.", "A negative frequency is an imaginary one.", "The remaining notes are on the crystal's structure and ground state.", "The gap in r²SCAN is typically 20 to 30% too narrow, by our tests."], "caution": "Some of these results are doubtful; see the notes after them.", "structure": {"cell": {"a": 10.937}, "sites": [["La", "12d", 0.25, 0.5, 0], ["As", "8c", 0.2556, 0.2556, 0.2556], ["As", "12e", 0.2852, 0, 0], ["O", "24g", 0.0883, 0.0883, 0.3854], ["O", "24g", 0.1421, 0.1421, 0.6745]], "relaxed_in": "r²SCAN", "starting_structure": "a guess, made by putting other elements into a known structure and scaling its cell"}, "values": {"has_imaginary_modes": true, "most_imaginary_frequency_cm-1": -131, "most_imaginary_at": "N", "highest_frequency_cm-1": 771, "optical_frequencies_at_gamma_cm-1": [-131, -131, -131, -87, -87, -87, 68, 68, 68, 92, 92, 92, 95, 95, 95, 99, 101, 101, 101, 125, 125, 130, 136, 136, 136, 137, 137, 137, 140, 140, 150, 150, 150, 167, 167, 167, 186, 186, 186, 194, 194, 194, 200, 203, 205, 205, 205, 216, 216, 216, 233, 233, 233, 238, 238, 241, 241, 241, 252, 252, 252, 261, 261, 313, 313, 317, 317, 317, 324, 324, 324, 347, 347, 347, 367, 371, 371, 384, 384, 384, 402, 402, 402, 414, 414, 414, 420, 428, 431, 431, 431, 481, 481, 542, 542, 542, 567, 567, 567, 567, 567, 617, 617, 617, 649, 665, 665, 665, 688, 688, 688, 743, 743, 749, 749, 749, 769], "frequencies_at_zone_boundary_cm-1": {"N": [-131, -131, -130, -79, -66, -63, 44, 47, 59, 63, 67, 75, 75, 83, 88, 92, 95, 101, 105, 105, 111, 111, 118, 118, 125, 130, 133, 135, 137, 138, 148, 148, 151, 151, 153, 154, 158, 168, 169, 170, 176, 179, 186, 187, 190, 192, 202, 203, 208, 209, 210, 213, 228, 232, 233, 234, 239, 240, 244, 245, 247, 247, 250, 251, 258, 258, 305, 309, 320, 323, 324, 325, 330, 341, 342, 350, 351, 359, 372, 374, 377, 378, 380, 402, 405, 408, 425, 428, 429, 430, 433, 441, 450, 451, 469, 484, 525, 534, 559, 561, 563, 568, 574, 596, 621, 649, 652, 655, 658, 658, 670, 687, 690, 690, 743, 747, 749, 749, 755, 770], "H": [-131, -131, -131, -72, -72, -72, 56, 56, 56, 74, 74, 74, 80, 80, 80, 96, 96, 96, 100, 100, 100, 114, 114, 126, 126, 126, 128, 141, 143, 143, 143, 150, 150, 150, 160, 160, 169, 169, 169, 169, 169, 169, 169, 176, 176, 176, 199, 199, 199, 205, 205, 220, 220, 220, 241, 241, 242, 242, 242, 250, 250, 250, 256, 256, 256, 260, 321, 321, 321, 322, 322, 324, 324, 324, 347, 347, 347, 362, 376, 376, 376, 385, 385, 401, 401, 401, 431, 431, 431, 442, 442, 442, 444, 450, 450, 507, 538, 538, 538, 556, 556, 556, 626, 626, 626, 633, 633, 653, 653, 653, 653, 693, 693, 693, 748, 748, 750, 750, 750, 768]}, "dispersion_cm-1": {"(ζ, 0, 0)": {"ζ = 0": [-131, -131, -131, -87, -87, 0, 0, 0, 25, 68, 68, 68, 92, 92, 93, 95, 95, 95, 99, 101, 101, 104, 125, 125, 130, 136, 136, 137, 137, 137, "…", 688, 688, 688, 743, 743, 749, 749, 762, 769], "ζ = 1/2*": [-132, -131, -131, -79, -79, -42, 39, 39, 66, 66, 66, 74, 80, 84, 90, 90, 94, 94, 102, 106, 108, "…", 745, 746, 749, 749, 756, 769], "ζ = 1": [-131, -131, -131, -72, -72, -72, 56, 56, 56, 74, 74, 74, 80, 80, 80, 96, 96, 96, 100, 100, 100, 114, 114, 126, 126, 126, 128, 141, 143, 143, 143, 150, 150, 150, 160, 160, 169, 169, 169, "…", 653, 653, 653, 693, 693, 693, 748, 748, 750, 750, 750, 768]}, "(ζ, ζ, 0)": {"ζ = 0": [-131, -131, -131, -87, -87, 0, 0, 0, 25, 68, 68, 68, 92, 92, 93, 95, 95, 95, 99, 101, 101, 104, 125, 125, 130, 136, 136, 137, 137, 137, "…", 688, 688, 688, 743, 743, 749, 749, 762, 769], "ζ = 1/4*": [-131, -131, -130, -84, -82, -30, 28, 31, 47, 64, 68, 70, 84, 87, 91, "…", 744, 749, 749, 759, 770], "ζ = 1/2": [-131, -131, -130, -79, -66, -63, 44, 47, 59, 63, 67, 75, 75, 83, 88, "…", 743, 747, 749, 749, 755, 770]}, "(ζ, ζ, ζ)": {"ζ = 0": [-131, -131, -131, -87, -87, 0, 0, 0, 25, 68, 68, 68, 92, 92, 93, 95, 95, 95, 99, 101, 101, 104, 125, 125, 130, 136, 136, 137, 137, 137, "…", 688, 688, 688, 743, 743, 749, 749, 762, 769], "ζ = 1/4*": [-131, -131, -130, -81, -81, -39, 34, 34, 57, 64, 64, 69, 82, 87, 87, 90, 98, 98, 106, 107, 108, 108, "…", 689, 689, 743, 743, 750, 750, 758, 770], "ζ = 1/2*": [-130, -130, -130, -69, -69, -69, 46, 46, 65, 65, 65, 68, 75, 75, 75, 99, 107, 107, 113, 113, 113, 114, 114, 114, 130, 130, 130, 135, 135, 135, 135, 153, 153, 157, 157, 157, "…", 656, 656, 656, 686, 686, 686, 743, 743, 752, 752, 752, 771], "ζ = 1": [-131, -131, -131, -72, -72, -72, 56, 56, 56, 74, 74, 74, 80, 80, 80, 96, 96, 96, 100, 100, 100, 114, 114, 126, 126, 126, 128, 141, 143, 143, 143, 150, 150, 150, 160, 160, 169, 169, 169, "…", 653, 653, 653, 693, 693, 693, 748, 748, 750, 750, 750, 768]}}, "density_of_states": {"bin_width_cm-1": 40, "percent_of_modes": [1, 5, 9, 11, 8, 9, 7, 2, 7, 5, 7, 3, 1, 3, 4, 1, 5, 3, 4, 1], "percent_imaginary": 5.0}, "mean_frequency_cm-1": null, "zero_point_energy_meV_per_atom": null, "vibrational_entropy_J_per_K_mol_atoms": null, "isochoric_heat_capacity_J_per_K_mol_atoms": null}, "ground_state": {"method": "r²SCAN", "program": "our DFT code", "energy_above_hull_meV_per_atom": 88, "magnetic_order": "none"}, "notes_on_the_results": {"notes": ["There are imaginary modes at 3 of the 3 wavevectors that were calculated. The lowest calculated mode is 131i cm⁻¹ at N. It has 79% of its kinetic energy on As and 16% on O. As moves furthest. So the crystal would distort at 0 K, unless zero-point motion prevents it. Heat can make such a structure stable, which harmonic phonons can't show.", "The optical frequencies at Γ are without the shift of the longitudinal modes, which takes none above the highest.", "The sums over the modes don't count as values, since they need every mode to be real. With every imaginary mode, which is 5.0% of all, taken as a real one of the same size, the sums over the zone give a mean frequency of 312 cm⁻¹, a zero-point energy of 58.0 meV per atom, and at 298 K an entropy of 23.6 and a heat capacity of 20.1 J/(K·mol of atoms). The lowest gap in the spectrum runs from 261 to 304 cm⁻¹.", "The remaining notes are on the crystal's structure and ground state.", "Another structure of this formula, one built by analogy with a form of Gd₃As₅O₁₂, in space group R3m, lies 14 meV per atom below the crystal."]}, "run_times": {"this_property": ["Our DFT code, r²SCAN single point (40 atoms, 32 k-points): 35 s on 4 vCPUs (AMD EPYC).", "Our DFT code, r²SCAN single point, 53 runs: from 23 s (40 atoms, 32 k-points) to 71 s (80 atoms, 16 k-points) on 16 vCPUs, summing to 43 min.", "Our DFT code, r²SCAN DFPT permittivity and Born charges with their ground state (40 atoms, 3×3×3 k-mesh, further k-points of its own for the field's response): 31 s on 16 vCPUs (AMD EPYC).", "phonopy, phonon spectrum and thermal properties from given force constants (40 atoms): 9 s on 4 vCPUs (Intel Xeon).", "phonopy, phonon density of states from given force constants (40 atoms): 2 s on 4 vCPUs (Intel Xeon).", "phonopy, phonon dispersion from given force constants (40 atoms): 3 s on 4 vCPUs (Intel Xeon).", "Together these used 12 vCPU-hours."]}}